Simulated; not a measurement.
{"property": "how strain changes a point defect's energies", "host": "zinc-blende BN", "formula": "BN", "defect": "C on a site of B paired with a vacancy of B", "symbol": "C_B–v_B", "method": "Plane-wave PAW DFT, in a supercell of 256 sites with one k-point away from Γ, Gaussian smearing of 0.01 eV and no symmetry, at 0 K and without vibrations, dispersion or spin–orbit coupling. Each charge starts from its own lowest site, structure and spin, which a search of many sites, rebonded shapes and random moves had found in r²SCAN and HSE06, without strain and with an older build. Other low shapes or spins were tried again here, and any that came lower was taken. HSE06 relaxed the atoms to 0.005 eV/Å without strain, and to 0.01 at each strain of the series. DD-r²SCAN and r²SCAN each moved the atoms again, without strain. Each method has its own lattice and elastic constants, and its cutoff's middle is 510 eV in HSE06, 570 eV in DD-r²SCAN and 570 eV in r²SCAN. DD-r²SCAN is a dielectric-dependent global hybrid on r²SCAN, whose 22.4% of exact exchange is the inverse of r²SCAN's optical permittivity. G₀W₀ gives only the slope of the host's gap, on r²SCAN's orbitals and lattice and among 6×6×6 k-points. Each relaxed cell was searched for lower electronic states, with an open shell's net spin held. A strained one starts from the unstrained structure and magnetic order, so another form may come lower under strain. Dipoles come from the stress less the perfect supercell's, averaged over the defect's own symmetry. Charged formation energies have Kumagai and Oba's correction, with r²SCAN's static permittivity and its slope in the strain. Their dipoles take the band edge's own slope, in place of the program's estimated offset.", "known_error": "Against measurements, and as a share of their mean size, HSE06 missed the volumes of 12 dopants in Si, Ge, GaAs and diamond by 20% on average, the pressure shifts of 16 levels in Si, Ge, GaAs and InP by 19%, and the traceless dipoles of 6 defects in Si and diamond by 26%, with every clear sign right. Most of those levels' shifts are largely the band's own. No other host was checked, and so no oxide or nitride.", "definitions": "Strain and stress are positive in tension. The conventional cell's a lies along x and its b in the plane of x and y, and tensors are listed as xx, yy, zz, yz, xz and xy. The elastic dipole is minus the formation energy's slope in the strain, with the atoms' chemical potentials fixed. The relaxation volume is that energy's slope in the pressure, where 1 Å³ is 6.24 meV/GPa. It's the crystal's change of volume at a fixed number of sites. An atom's listed neighbours are only its nearest, and may leave out bonds that are over about a tenth longer. So these volumes and the series leave out the new site that a vacancy's atom may take elsewhere, which its formation volume and enthalpy would include. A charged defect's values depend on where its electrons go, and have the Fermi level tied to the valence band's top unless they name the conduction band. Where a strain splits either edge, dipoles and slopes take its mean, while the series takes the highest valence state and the lowest conduction one. Under biaxial strain the crystal is a film on the named plane with a free face, and under uniaxial stress a bar along the named direction with free sides, both by linear elasticity. Slopes are for the printed orientation under each equivalent plane or direction. The series takes at each sign the one that lowers the energy most, as if the defect could turn. Each charge is oriented and turned by itself, so the difference of two charges' printed slopes needn't be a level's.", "notes": ["By the search it can also take the charge +1, at which it wasn't strained."], "host_crystal": {"space_group": "F-43m", "a_b_c_Å": {"HSE06": [3.596, 3.596, 3.596], "DD-r²SCAN": [3.592, 3.592, 3.592], "r²SCAN": [3.61, 3.61, 3.61]}, "volume_per_atom_Å3": {"HSE06": 5.81, "DD-r²SCAN": 5.79, "r²SCAN": 5.88}, "bulk_modulus_GPa": {"HSE06": 404, "DD-r²SCAN": 411, "r²SCAN": 390}, "elastic_constants_in_HSE06_GPa": {"C11": 841, "C12": 186, "C44": 482}, "band_gap_eV": {"HSE06": 5.8, "DD-r²SCAN": 6.7, "r²SCAN": 5.0}, "gap_under_pressure_meV_per_GPa": {"HSE06": 3.3, "DD-r²SCAN": 3.8, "r²SCAN": 3.3, "G₀W₀": 5.0}, "dipole_to_add_per_unit_charge_for_the_conduction_band_in_HSE06_eV": [1.3, 1.3, 1.3, 0.0, 0.0, 0.0]}, "states": [{"charge": 0, "net_spin_μB": 2, "structure_in_HSE06": {"point_group_within_0.04_Å": "m", "in_words": "One C has 4 N at 1.40 to 1.53 Å, and lies on a site of B, which in the perfect crystal has 4 neighbours at a mean 1.56 Å. A site of B, which in the perfect crystal has 4 neighbours at a mean 1.56 Å, is empty, with 4 N at 1.68 to 1.70 Å from its middle. The largest moments, in μB, are 0.47 on N, 0.47 on N and 0.47 on N.", "nearest_atoms_Å": ["C -0.89 -0.89 -0.02", "N -0.12 -0.12 -0.90", "N -1.77 -0.04 0.88", "N -0.04 -1.77 0.88", "N -1.80 -1.80 -0.85", "N 1.87 1.87 -0.93", "N -0.06 1.88 1.00", "N 1.88 -0.06 1.00"]}, "Bader_charges_and_volumes_in_HSE06": "C +1.19 e and 3.7 Å³; the perfect host's B +2.24 e and 1.5 Å³; the perfect host's N -2.24 e and 10.1 Å³", "elastic_dipole_eV": {"HSE06": [0.3, 0.3, -2.7, 2.9, 2.9, 4.2], "DD-r²SCAN": [0.1, 0.1, -2.9, 3.1, 3.1, 4.3], "r²SCAN": [0.7, 0.7, -2.5, 2.6, 2.6, 3.9]}, "relaxation_volume_Å3": {"HSE06": -0.3, "DD-r²SCAN": -0.3, "r²SCAN": -0.2}, "slopes_of_the_formation_energy": {"meV_per_%_of_biaxial_strain": {"(0 0 1)": {"HSE06": -18, "DD-r²SCAN": -15, "r²SCAN": -25}, "(0 1 0), (1 0 0)": {"HSE06": 25, "DD-r²SCAN": 28, "r²SCAN": 21}}, "meV_per_%_of_strain_under_uniaxial_stress": {"[1 1 0]": {"HSE06": -50, "DD-r²SCAN": -50, "r²SCAN": -52}, "[1 -1 0]": {"HSE06": 32, "DD-r²SCAN": 35, "r²SCAN": 27}, "[1 0 -1], [0 1 -1]": {"HSE06": 42, "DD-r²SCAN": 45, "r²SCAN": 37}, "[0 1 1], [1 0 1]": {"HSE06": -16, "DD-r²SCAN": -16, "r²SCAN": -15}}}}, {"charge": -1, "net_spin_μB": 1, "structure_in_HSE06": {"point_group_within_0.04_Å": "m", "in_words": "One C has 4 N at 1.40 to 1.54 Å, and lies on a site of B, which in the perfect crystal has 4 neighbours at a mean 1.56 Å. A site of B, which in the perfect crystal has 4 neighbours at a mean 1.56 Å, is empty, with 4 N at 1.67 to 1.71 Å from its middle. The largest moments, in μB, are 0.57 on N.", "nearest_atoms_Å": ["C -0.89 -0.89 -0.02", "N -0.12 -0.12 -0.91", "N -1.77 -0.04 0.87", "N -0.04 -1.77 0.87", "N -1.81 -1.81 -0.85", "N -0.07 1.88 0.97", "N 1.88 -0.07 0.97", "N 1.88 1.88 -0.95"]}, "Bader_charges_and_volumes_in_HSE06": "C +1.19 e and 3.8 Å³", "elastic_dipole_eV": {"HSE06": [2.6, 2.6, -2.6, 3.3, 3.3, -0.6], "DD-r²SCAN": [2.5, 2.5, -2.1, 3.3, 3.3, -1.0], "r²SCAN": [2.9, 2.9, -3.4, 2.9, 2.9, -0.1]}, "relaxation_volume_Å3": {"HSE06": 0.3, "DD-r²SCAN": 0.4, "r²SCAN": 0.3}, "relaxation_volume_with_the_Fermi_level_at_the_conduction_band_Å3": {"HSE06": -0.2, "DD-r²SCAN": -0.2, "r²SCAN": -0.2}, "slopes_of_the_formation_energy": {"meV_per_%_of_biaxial_strain": {"(0 0 1)": {"HSE06": -63, "DD-r²SCAN": -59, "r²SCAN": -72}, "(0 1 0), (1 0 0)": {"HSE06": 12, "DD-r²SCAN": 6, "r²SCAN": 17}}, "meV_per_%_of_strain_under_uniaxial_stress": {"[1 1 0]": {"HSE06": -25, "DD-r²SCAN": -20, "r²SCAN": -35}, "[1 -1 0]": {"HSE06": -38, "DD-r²SCAN": -40, "r²SCAN": -38}, "[1 0 -1], [0 1 -1]": {"HSE06": 39, "DD-r²SCAN": 36, "r²SCAN": 38}, "[0 1 1], [1 0 1]": {"HSE06": -26, "DD-r²SCAN": -30, "r²SCAN": -20}}}}, {"charge": -2, "net_spin_μB": 0, "structure_in_HSE06": {"point_group_within_0.04_Å": "m", "in_words": "One C has 4 N at 1.39 to 1.55 Å, and lies on a site of B, which in the perfect crystal has 4 neighbours at a mean 1.56 Å. A site of B, which in the perfect crystal has 4 neighbours at a mean 1.56 Å, is empty, with 4 N at 1.69 to 1.71 Å from its middle.", "nearest_atoms_Å": ["C 0.89 0.89 -0.02", "N 0.13 0.13 -0.91", "N 1.77 0.04 0.87", "N 0.04 1.77 0.87", "N 1.81 1.81 -0.85", "N -1.86 -1.86 -0.95", "N 0.09 -1.87 0.99", "N -1.87 0.09 0.99"]}, "Bader_charges_and_volumes_in_HSE06": "C +1.19 e and 3.8 Å³", "elastic_dipole_eV": {"HSE06": [4.2, 4.2, 1.5, 0.0, 0.0, 1.1], "DD-r²SCAN": [4.3, 4.3, 1.6, 0.1, 0.1, 1.2], "r²SCAN": [4.3, 4.3, 1.6, 0.0, 0.0, 1.1]}, "relaxation_volume_Å3": {"HSE06": 1.3, "DD-r²SCAN": 1.3, "r²SCAN": 1.4}, "relaxation_volume_with_the_Fermi_level_at_the_conduction_band_Å3": {"HSE06": 0.2, "DD-r²SCAN": 0.1, "r²SCAN": 0.3}, "slopes_of_the_formation_energy": {"meV_per_%_of_biaxial_strain": {"(0 0 1)": {"HSE06": -77, "DD-r²SCAN": -79, "r²SCAN": -79}, "(0 1 0), (1 0 0)": {"HSE06": -39, "DD-r²SCAN": -40, "r²SCAN": -40}}, "meV_per_%_of_strain_under_uniaxial_stress": {"[1 1 0]": {"HSE06": -50, "DD-r²SCAN": -51, "r²SCAN": -51}, "[1 -1 0]": {"HSE06": -28, "DD-r²SCAN": -28, "r²SCAN": -28}, "[1 0 -1], [0 1 1], [0 1 -1], [1 0 1]": {"HSE06": -19, "DD-r²SCAN": -20, "r²SCAN": -20}}}}], "levels": [{"transition": "(0/-1)", "above_the_valence_band_eV": {"HSE06": 2.29, "DD-r²SCAN": 2.64, "r²SCAN": 1.75}, "growth_of_its_distance_from_the_valence_band_meV_per_GPa": {"HSE06": 4, "DD-r²SCAN": 5, "r²SCAN": 3}, "growth_of_its_distance_from_the_conduction_band_meV_per_GPa": {"HSE06": 0, "DD-r²SCAN": -1, "r²SCAN": 0}}, {"transition": "(-1/-2)", "above_the_valence_band_eV": {"HSE06": 2.95, "DD-r²SCAN": 3.36, "r²SCAN": 2.45}, "growth_of_its_distance_from_the_valence_band_meV_per_GPa": {"HSE06": 6, "DD-r²SCAN": 6, "r²SCAN": 7}, "growth_of_its_distance_from_the_conduction_band_meV_per_GPa": {"HSE06": -3, "DD-r²SCAN": -2, "r²SCAN": -3}}], "agreement_of_the_methods": "Each of the defect's volumes and slopes has 3 methods. Of the 20 that aren't close to zero, they agree on every sign, and their range is a median 10% of the largest size. They agree on the order of the charges' volumes.", "series_in_HSE06": {"hydrostatic_pressure": {"volume_change_%": [-1.5, 0.0, 1.5], "pressure_GPa": [6.24, 0.0, -5.89], "band_gap_eV": [5.824, 5.805, 5.784], "charge_0": {"change_in_formation_energy_meV": [-16, 0, 5], "mean_distance_from_C_to_its_4_nearest_N_Å": [1.485, 1.491, 1.498], "mean_distance_from_an_empty_site_of_B_to_its_neighbours_Å": [1.668, 1.685, 1.702]}, "charge_-1": {"change_in_formation_energy_meV": [7, 0, -18], "mean_distance_from_C_to_its_4_nearest_N_Å": [1.486, 1.493, 1.5], "mean_distance_from_an_empty_site_of_B_to_its_neighbours_Å": [1.673, 1.69, 1.706]}, "charge_-2": {"change_in_formation_energy_meV": [44, 0, -56], "mean_distance_from_C_to_its_4_nearest_N_Å": [1.487, 1.494, 1.5], "mean_distance_from_an_empty_site_of_B_to_its_neighbours_Å": [1.678, 1.694, 1.71]}, "(0/-1)_above_the_valence_band_eV": [2.311, 2.289, 2.266], "(-1/-2)_above_the_valence_band_eV": [2.991, 2.953, 2.915]}, "biaxial_strain_on_(0 0 1)_unless_another_is_named": {"strain_%": [-2.0, -1.0, 0.0, 1.0, 2.0], "stress_GPa": [-20.32, -9.8, 0.0, 9.12, 17.6], "volume_change_per_unit_strain": 1.56, "band_gap_eV": [5.566, 5.687, 5.805, 5.522, 5.257], "rise_of_the_valence_top_beyond_its_mean_slope_meV": [110, 52, 0, 95, 186], "what_spin–orbit_coupling_would_add_to_that_rise_meV": [-1, -1, 0, -8, -7], "charge_0": {"plane": ["(0 1 0)", "(0 1 0)", null, "(0 0 1)", "(0 0 1)"], "change_in_formation_energy_meV": [-133, -45, 0, -34, -97], "mean_distance_from_C_to_its_4_nearest_N_Å": [1.476, 1.484, 1.491, 1.497, 1.503], "mean_distance_from_an_empty_site_of_B_to_its_neighbours_Å": [1.65, 1.667, 1.685, 1.703, 1.721]}, "charge_-1": {"plane": ["(0 1 0)", "(0 1 0)", null, "(0 0 1)", "(0 0 1)"], "change_in_formation_energy_meV": [-218, -84, 0, -170, -356], "mean_distance_from_C_to_its_4_nearest_N_Å": [1.478, 1.485, 1.493, 1.499, 1.505], "mean_distance_from_an_empty_site_of_B_to_its_neighbours_Å": [1.652, 1.672, 1.69, 1.706, 1.723]}, "charge_-2": {"plane": ["(0 1 0)", "(0 1 0)", null, "(0 0 1)", "(0 0 1)"], "change_in_formation_energy_meV": [-189, -76, 0, -280, -574], "mean_distance_from_C_to_its_4_nearest_N_Å": [1.479, 1.486, 1.494, 1.5, 1.506], "mean_distance_from_an_empty_site_of_B_to_its_neighbours_Å": [1.662, 1.678, 1.694, 1.711, 1.728]}, "(0/-1)_above_the_valence_band_eV": [2.204, 2.25, 2.289, 2.154, 2.029], "(-1/-2)_above_the_valence_band_eV": [2.982, 2.961, 2.953, 2.843, 2.735]}, "uniaxial_stress_along_[1 1 0]_unless_another_is_named": {"strain_%": [-1.0, 0.0, 1.0], "stress_GPa": [-9.84, 0.0, 9.25], "volume_change_per_unit_strain": 0.79, "band_gap_eV": [5.718, 5.805, 5.655], "rise_of_the_valence_top_beyond_its_mean_slope_meV": [53, 0, 47], "what_spin–orbit_coupling_would_add_to_that_rise_meV": [-7, 0, -7], "charge_0": {"direction": ["[1 0 -1]", null, "[1 1 0]"], "change_in_formation_energy_meV": [-51, 0, -57], "mean_distance_from_C_to_its_4_nearest_N_Å": [1.488, 1.491, 1.493], "mean_distance_from_an_empty_site_of_B_to_its_neighbours_Å": [1.676, 1.685, 1.694]}, "charge_-1": {"direction": ["[1 0 -1]", null, "[1 -1 0]"], "change_in_formation_energy_meV": [-108, 0, -90], "mean_distance_from_C_to_its_4_nearest_N_Å": [1.489, 1.493, 1.497], "mean_distance_from_an_empty_site_of_B_to_its_neighbours_Å": [1.679, 1.69, 1.697]}, "charge_-2": {"direction": ["[1 0 -1]", null, "[1 1 0]"], "change_in_formation_energy_meV": [-94, 0, -152], "mean_distance_from_C_to_its_4_nearest_N_Å": [1.49, 1.494, 1.496], "mean_distance_from_an_empty_site_of_B_to_its_neighbours_Å": [1.686, 1.694, 1.703]}, "(0/-1)_above_the_valence_band_eV": [2.231, 2.289, 2.256], "(-1/-2)_above_the_valence_band_eV": [2.967, 2.953, 2.891]}}, "run_times": ["HSE06 relaxation and search for lower states of the perfect supercell, in the DFT code (256 atoms): 29 s on one H200.", "HSE06 relaxation and search for lower states, in the DFT code, 3 runs (255 atoms): 31 to 40 s each on one H100.", "HSE06 relaxations and searches for lower states under strain of the perfect supercell, in the DFT code (256 atoms): 44 s on one H100.", "HSE06 relaxations and searches for lower states under strain of the perfect supercell, in the DFT code, 5 runs (256 atoms): 42 to 103 s each on one H200.", "HSE06 relaxations and searches for lower states under strain, in the DFT code, 3 runs (255 atoms): 174 to 239 s each on one H100.", "r²SCAN relaxation and search for lower states of the perfect supercell, in the DFT code (256 atoms): 100 s on 8 vCPUs (AMD EPYC).", "r²SCAN relaxation, in the DFT code, 2 runs (255 atoms): 72 to 499 s each on 8 vCPUs (Intel Xeon).", "DD-r²SCAN relaxation and search for lower states of the perfect supercell, in the DFT code (256 atoms): 29 s on one H200.", "DD-r²SCAN relaxation and search for lower states, in the DFT code, 3 runs (255 atoms): 36 to 46 s each on one H100.", "r²SCAN relaxation and search for lower states, in the DFT code, 3 runs (255 atoms): 396 to 652 s each on 8 vCPUs (Intel Xeon)."]}